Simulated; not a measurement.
{"title": "Ar dissolved in Ti₂N, between its sites and at its vacancies", "series": ["Ar in conducting nitrides, at vacancies", "Ar in conducting nitrides, between the sites", "Light impurities in Ti₂N, at N vacancies", "Light impurities in Ti₂N, at Ti vacancies", "Light impurities in Ti₂N, between the sites"], "method": "Plane-wave PAW DFT in VASP 6.6.1, in a neutral periodic cell of the ideal crystal, of fixed size, with no spin–orbit coupling. The supercells have no spin, though PBEsol tested the guest's main structures for a moment. The learned potentials PET-MAD-S 1.6 and PET-OMat-S 1.0 proposed structures and shaped the optimiser's steps, and give none of the values. r²SCAN relaxed them with quicker settings: a coarse 2×2×2 k-mesh, a smearing of 0.2 eV, a cutoff of 400 eV, and softer PAW datasets, some with fewer semicore shells. Those also gave the guest's force constants, by central differences with the host held still. Its final energies are single points at 500 eV, with the recommended or harder datasets, on a 5×5×5 mesh in the coarse mesh's density (Harris's energy), extrapolated from a smearing of 0.1 eV to none. For those each structure was given any symmetry that it had within 0.1 Å, and stretched to those datasets' lattice, which was relaxed at 800 eV. r²SCAN+rVV10, PBEsol and RPBE gave single points at those structures on the coarse mesh, stretched to each one's own lattice (for r²SCAN+rVV10 only to first order, by the pressure), and take r²SCAN's correction for the mesh and its force constants. Each relaxed its own gases and elements.", "search": "Each potential relaxed the guest from starts all over the crystal and within 2.8 Å of each vacancy, and shook the lowest forms. Forms with a neighbour of another element in the vacancy, and the guest at that neighbour's site, were also sought. r²SCAN screened the unlike low ones by single points, and relaxed the likeliest. A lower form can be missed, and the guest meets no other defect or guest. Twenty random cases were searched again, harder and from another seed but with the same potentials. They gave no lower interstitial, and one trap that was 0.04 eV lower. ", "definitions": "A solution energy is that of putting one guest atom in the crystal, in the lowest form found, and is positive where that costs energy. It's static unless it has the zero-point energies, of the guest and the gas alone. At a vacancy the guest may take the empty site or lie beside it, and the removed atom joins its own pure element (N₂ gas; hexagonal close-packed Ti), so those energies are lower in a crystal that is poor in that element, and the sites are not for one equilibrium. A binding energy is that gained when an interstitial guest meets a vacancy that is already there. A solubility is the guests per host atom in equilibrium with 1 bar of each named gas, for an ideal gas and guests that don't meet. Above about −2 it only says how far the guest's activity must fall for the solution to be dilute, and any compound that the guest forms with the host would cap it. Values at a temperature count the guest's own harmonic vibrations and its equivalent places, but not the host's vibrations, expansion, melting or changes of phase, which can be worth a decade or two. A relaxation volume is the defect's swelling of the crystal at a fixed shape: the rise in the cell's pressure times its volume, over the bulk modulus for an even scaling of the perfect crystal. A free crystal's can differ much where the crystal is anisotropic or its atoms shift under pressure, and a small one even in sign. The strain energy is roughly what the even swelling would release, and hasn't been taken off.", "known_errors": "We found no sound measurement for this sort of guest and host, so these values are unchecked. In tests, a still finer mesh moved solution and binding energies by up to 0.07 eV (6%) in eight cases, harder datasets at 600 eV by up to 0.04 eV (1%) in six, and a self-consistent density moved five solution energies by up to 0.03 eV (1%). Seventeen metals' vacancies were within 3% of a second program's. The fine mesh's own correction can be 0.6 eV (20 to 60%), so the other methods, which borrow it, aren't wholly independent. The cell's size wasn't tested. Relaxation volumes come from the coarse mesh, and were up to 12% off for five interstitials, and probably about 20% for copper's vacancy, though one doubtful test gave 50%.", "host": {"name": "Ti₂N", "structure": "anti-rutile", "space_group": "P4_2/mnm (136)", "r²SCAN lattice constants, Å": [4.943, 4.943, 3.028], "r²SCAN bulk modulus, under a uniform stretch with no relaxation, GPa": 217, "supercell": "96 sites, about 12 Å or more from their images", "formation energy, eV per atom": {"r²SCAN": -1.45, "r²SCAN+rVV10": -1.51, "PBEsol": -1.47, "RPBE": -1.18}, "r²SCAN mean Bader charges, e": {"Ti": 1.01, "N": -2.02}}, "forms": {"as an interstitial": {"solution energy, eV": {"from Ar gas": {"static": {"r²SCAN": 8.07, "r²SCAN+rVV10": 7.86, "PBEsol": 7.66, "RPBE": 8.47}, "with zero-point energies": {"r²SCAN": 8.11, "r²SCAN+rVV10": 7.91, "PBEsol": 7.72, "RPBE": 8.52}}}, "agreement": "r²SCAN, r²SCAN+rVV10, PBEsol and RPBE put the static solution energy from Ar gas from 7.66 to 8.47 eV, a spread of 10% of r²SCAN's value.", "log₁₀ of the solubility in this form": {"under Ar": {"100 °C": {"r²SCAN": -116.2, "r²SCAN+rVV10": -113.4, "PBEsol": -110.7, "RPBE": -121.6}, "400 °C": {"r²SCAN": -67.4, "r²SCAN+rVV10": -65.9, "PBEsol": -64.4, "RPBE": -70.4}, "800 °C": {"r²SCAN": -44.8, "r²SCAN+rVV10": -43.8, "PBEsol": -42.9, "RPBE": -46.7}}}, "r²SCAN's lowest form": {"form": "The guest lies 1.78 Å from the nearest site, which is one of Ti.", "guest's nearest atoms' distances, Å": {"Ti": [2.29, 2.29, 2.42, 2.42, 2.55, 2.55], "N": [2.57, 2.57, 2.8, 2.8, 2.96, 2.96]}, "guest's Bader charge, e": -0.39, "guest's Bader volume, Å³": 14.0, "quanta of the guest's vibrations, meV": [15, 31, 49], "relaxation volume, Å³": 12.5, "strain energy of the fixed cell, eV": 0.09, "atoms around the guest (x y z from it, Å)": "Ti -1.81 1.39 0.18; Ti 1.81 -1.39 0.18; Ti 1.11 1.61 -1.43; Ti -1.11 -1.61 -1.43; Ti -1.05 -1.56 1.72; Ti 1.05 1.56 1.72; N 0.02 2.57 0.16; N -0.02 -2.57 0.16; N -2.45 0.03 -1.35; N 2.45 -0.03 -1.35; N 2.46 -0.02 1.65; N -2.46 0.02 1.65; Ti 1.49 -1.04 -2.88; Ti -1.49 1.04 -2.88"}, "other low forms": [{"static energy over that form, eV": {"r²SCAN": 0.03, "r²SCAN+rVV10": 0.03, "PBEsol": -0.01, "RPBE": -0.01}, "in r²SCAN": {"form": "The guest lies 1.93 Å from the nearest site, which is one of Ti.", "guest's nearest atoms' distances, Å": {"Ti": [2.31, 2.31, 2.31, 2.31, 2.95, 2.95, 2.95, 2.95], "N": [2.62, 2.62, 2.62, 2.62]}, "guest's Bader charge, e": -0.39, "guest's Bader volume, Å³": 14.3, "quanta of the guest's vibrations, meV": [24, 44, 44], "relaxation volume, Å³": 12.9, "strain energy of the fixed cell, eV": 0.09, "atoms around the guest (x y z from it, Å)": "Ti -1.28 1.73 0.84; Ti -1.73 -1.28 -0.84; Ti 1.28 -1.73 0.84; Ti 1.73 1.28 -0.84; N -2.51 -0.04 0.75; N -0.04 2.51 -0.75; N 2.51 0.04 0.75; N 0.04 -2.51 -0.75; Ti 1.04 -1.52 -2.30; Ti -1.04 1.52 -2.30; Ti 1.52 1.04 2.30; Ti -1.52 -1.04 2.30; N 2.49 0.00 -2.27; N -2.49 0.00 -2.27; N 0.00 -2.49 2.27; N 0.00 2.49 2.27"}}]}, "at the N vacancy": {"lone vacancy's formation energy, eV": {"r²SCAN": 4.51, "r²SCAN+rVV10": 4.68, "PBEsol": 4.7, "RPBE": 3.74}, "solution energy, with the making of the vacancy, eV": {"from Ar gas": {"static": {"r²SCAN": 11.47, "r²SCAN+rVV10": 11.44, "PBEsol": 10.96, "RPBE": 11.19}, "with zero-point energies": {"r²SCAN": 11.52, "r²SCAN+rVV10": 11.5, "PBEsol": 11.01, "RPBE": 11.25}}}, "binding energy, eV": {"static": {"r²SCAN": 1.11, "r²SCAN+rVV10": 1.1, "PBEsol": 1.41, "RPBE": 1.02}, "with zero-point energies": {"r²SCAN": 1.1, "r²SCAN+rVV10": 1.09, "PBEsol": 1.4, "RPBE": 1.02}}, "agreement": "r²SCAN, r²SCAN+rVV10, PBEsol and RPBE put the static binding energy from 1.02 to 1.41 eV, a spread of 35% of r²SCAN's value.", "log₁₀ of the vacancies per host atom that would trap half of the guests": {"100 °C": {"r²SCAN": -14.6, "r²SCAN+rVV10": -14.5, "PBEsol": -18.7, "RPBE": -13.5}, "400 °C": {"r²SCAN": -8.0, "r²SCAN+rVV10": -7.9, "PBEsol": -10.2, "RPBE": -7.3}, "800 °C": {"r²SCAN": -4.8, "r²SCAN+rVV10": -4.8, "PBEsol": -6.3, "RPBE": -4.4}}, "in r²SCAN": {"form": "The guest is on a site of N, 0.0 Å from its centre.", "guest's nearest atoms' distances, Å": {"Ti": [2.24, 2.24, 2.29, 2.29, 2.29, 2.29]}, "guest's Bader charge, e": -0.9, "guest's Bader volume, Å³": 15.0, "quanta of the guest's vibrations, meV": [35, 36, 43], "relaxation volume, Å³": 12.9, "strain energy of the fixed cell, eV": 0.09, "atoms around the guest (x y z from it, Å)": "Ti 1.58 1.58 0.00; Ti -1.58 -1.58 0.00; Ti 1.10 -1.10 -1.68; Ti -1.10 1.10 -1.68; Ti 1.10 -1.10 1.68; Ti -1.10 1.10 1.68; N 0.00 0.00 -3.06; N 0.00 0.00 3.06"}}, "at the Ti vacancy": {"lone vacancy's formation energy, eV": {"r²SCAN": 3.83, "r²SCAN+rVV10": 3.98, "PBEsol": 4.06, "RPBE": 3.44}, "solution energy, with the making of the vacancy, eV": {"from Ar gas": {"static": {"r²SCAN": 8.21, "r²SCAN+rVV10": 8.13, "PBEsol": 8.08, "RPBE": 8.33}, "with zero-point energies": {"r²SCAN": 8.25, "r²SCAN+rVV10": 8.17, "PBEsol": 8.12, "RPBE": 8.37}}}, "binding energy, eV": {"static": {"r²SCAN": 3.69, "r²SCAN+rVV10": 3.71, "PBEsol": 3.64, "RPBE": 3.59}, "with zero-point energies": {"r²SCAN": 3.69, "r²SCAN+rVV10": 3.72, "PBEsol": 3.65, "RPBE": 3.6}}, "agreement": "r²SCAN, r²SCAN+rVV10, PBEsol and RPBE put the static binding energy from 3.59 to 3.71 eV, a spread of 3% of r²SCAN's value.", "log₁₀ of the vacancies per host atom that would trap half of the guests": {"100 °C": {"r²SCAN": -50.2, "r²SCAN+rVV10": -50.6, "PBEsol": -49.5, "RPBE": -48.9}, "400 °C": {"r²SCAN": -28.0, "r²SCAN+rVV10": -28.2, "PBEsol": -27.6, "RPBE": -27.2}, "800 °C": {"r²SCAN": -17.7, "r²SCAN+rVV10": -17.8, "PBEsol": -17.4, "RPBE": -17.2}}, "in r²SCAN": {"form": "The guest lies 1.21 Å from the nearest site, which is one of Ti. Site with no atom of its own within 0.7 Å: Ti (1.2 Å from the guest).", "guest's nearest atoms' distances, Å": {"N": [2.43, 2.63, 2.63, 2.83], "Ti": [2.53, 2.53, 2.53, 2.57, 2.57]}, "guest's Bader charge, e": -0.26, "guest's Bader volume, Å³": 15.7, "quanta of the guest's vibrations, meV": [23, 27, 36], "relaxation volume, Å³": 7.2, "strain energy of the fixed cell, eV": 0.03, "atoms around the guest (x y z from it, Å)": "N -2.36 -0.58 0.00; Ti 1.87 0.63 1.58; Ti 1.87 0.63 -1.58; Ti 1.47 -2.07 0.00; Ti -1.30 -1.60 -1.54; Ti -1.30 -1.60 1.54; N 0.36 2.07 -1.59; N 0.36 2.07 1.59; N 2.79 -0.44 0.00; Ti 1.27 3.01 0.00; Ti -0.66 1.02 -3.07; Ti -0.66 1.02 3.07; N 0.31 -2.93 1.51; N 0.31 -2.93 -1.51"}}}, "run_times": ["a perfect crystal, relaxed in r²SCAN in VASP, 3 runs (2 to 6 atoms): 251 to 733 s each on 32 vCPUs (AMD EPYC).", "a perfect crystal, relaxed in PBEsol in VASP, 2 runs (2 to 6 atoms): 151 to 274 s each on 32 vCPUs (AMD EPYC).", "a perfect crystal, relaxed in RPBE in VASP, 2 runs (2 to 6 atoms): 138 to 356 s each on 32 vCPUs (AMD EPYC).", "a perfect crystal, relaxed in r²SCAN+rVV10 in VASP, 2 runs (2 to 6 atoms): 262 to 599 s each on 32 vCPUs (AMD EPYC).", "a reference gas, relaxed in r²SCAN in VASP, with its vibrations, 2 runs (1 to 2 atoms): 55 to 351 s each on 16 vCPUs (AMD EPYC).", "a reference gas, relaxed in PBEsol in VASP, with its vibrations, 2 runs (1 to 2 atoms): 25 to 131 s each on 16 vCPUs (AMD EPYC, Intel Xeon).", "a reference gas, relaxed in RPBE in VASP, with its vibrations, 2 runs (1 to 2 atoms): 31 to 185 s each on 16 vCPUs (AMD EPYC).", "a reference gas, relaxed in r²SCAN+rVV10 in VASP, with its vibrations, 2 runs (1 to 2 atoms): 80 to 1,448 s each on 16 vCPUs (AMD EPYC, Intel Xeon).", "single points in r²SCAN and r²SCAN+rVV10 in VASP, with Bader charges by critic2, and r²SCAN's levels on the fine mesh, 13 runs (95 to 97 atoms): 3,891 to 8,174 s each on 32 vCPUs (AMD EPYC, Intel Xeon).", "a PBEsol single point in VASP, on the coarse mesh, 13 runs (95 to 97 atoms): 447 to 809 s each on 16 vCPUs (AMD EPYC, Intel Xeon).", "a RPBE single point in VASP, on the coarse mesh, 13 runs (95 to 97 atoms): 679 to 1,399 s each on 16 vCPUs (AMD EPYC, Intel Xeon).", "a search for forms and paths with the learned potential PET-MAD-S 1.6, which only proposes structures (97 atoms): 788 s on 8 vCPUs (Intel Xeon).", "a search for forms and paths with the learned potential PET-OMat-S 1.0, which only proposes structures (97 atoms): 1,702 s on 8 vCPUs (Intel Xeon).", "the choice of the next runs, with any further paths from the learned potential PET-MAD-S 1.6, 11 runs: 2 to 34 s each on 4 vCPUs (AMD EPYC, Intel Xeon).", "a r²SCAN single point in VASP, to screen a proposed structure, 55 runs (95 to 97 atoms): 480 to 1,302 s each on 16 vCPUs (AMD EPYC, Intel Xeon).", "a r²SCAN relaxation in VASP, with the guest's force constants, 6 runs (96 to 97 atoms): 1,661 to 4,727 s each on 32 vCPUs (AMD EPYC, Intel Xeon).", "a r²SCAN search for a saddle in VASP, with the guest's force constants and a descent to its ends, 7 runs (97 atoms): 1,686 to 8,254 s each on 32 vCPUs (AMD EPYC, Intel Xeon).", "PBEsol single points in VASP, with and without spin, 4 runs (96 to 97 atoms): 1,651 to 1,975 s each on 16 vCPUs (AMD EPYC, Intel Xeon).", "a search for single sites' forms with the learned potential PET-MAD-S 1.6, which only proposes structures, 2 runs (95 atoms): 283 to 437 s each on 4 vCPUs (AMD EPYC, Intel Xeon).", "a search for single sites' forms with the learned potential PET-OMat-S 1.0, which only proposes structures, 2 runs (95 atoms): 299 to 453 s each on 4 vCPUs (AMD EPYC).", "a r²SCAN relaxation in VASP, 2 runs (95 atoms): 684 to 1,169 s each on 32 vCPUs (AMD EPYC, Intel Xeon).", "a search for the guest's forms at a vacancy with the learned potential PET-MAD-S 1.6, which only proposes structures, 4 runs (96 atoms): 124 to 214 s each on 8 vCPUs (AMD EPYC, Intel Xeon).", "a search for the guest's forms at a vacancy with the learned potential PET-OMat-S 1.0, which only proposes structures, 2 runs (96 atoms): 202 to 208 s each on 8 vCPUs (Intel Xeon)."]}